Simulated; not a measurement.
{"formula": "MgGa4S7", "space_group": "Pmn2_1", "property": "Bader charges", "method": {"name": "r²SCAN, with Bader's analysis of the density", "program": "our DFT code", "known_error": "In our tests on over 100 crystals, our DFT code's and VASP's mean charges of an element differed by 0.01 e in the median, and by about 0.3 e at most, in perchlorates, where our DFT code's match a calculation with all the electrons."}, "notes": ["Sites are numbered by element in the order of the structure's list, and are given only where an element's atoms differ by 0.05 e or more.", "A Bader charge is not an oxidation state: in a salt it's usually smaller, and in an alloy it also counts how the atoms share the space.", "Our own script averages the atoms' charges, and gives any maximum of the density on a bond between two like atoms of a non-metal or metalloid to those atoms.", "The remaining notes are on the crystal's structure and ground state.", "The gap in r²SCAN is typically 20 to 30% too narrow, by our tests."], "structure": {"cell": {"a": 14.984, "b": 6.208, "c": 6.127}, "sites": [["Mg", "2a", 0, 0.0509, 0], ["Ga", "4b", 0.1203, 0.6382, 0.1337], ["Ga", "4b", 0.2461, 0.8497, 0.6443], ["S", "2a", 0, 0.7892, 0.2967], ["S", "4b", 0.1118, 0.757, 0.7839], ["S", "4b", 0.1168, 0.2844, 0.2194], ["S", "4b", 0.2479, 0.7963, 0.2663]], "relaxed_in": "r²SCAN", "starting_structure": "a guess, made by putting other elements into another crystal's structure, and relaxing or resizing it with learned potentials"}, "values": {"mean_charges_e": {"Mg": 1.7, "Ga": 1.31, "S": -0.99}, "charges_of_unlike_sites_e": {"S1": -1.04, "S2": -1.01, "S3": -1.03, "S4": -0.92}, "mean_basin_volumes_Å3": {"Mg": 7.5, "Ga": 12.6, "S": 30.9}}, "ground_state": {"method": "r²SCAN", "program": "our DFT code", "energy_above_hull_meV_per_atom": 79, "magnetic_order": "none"}, "notes_on_the_results": {"notes": ["The basins leave out 4% of the cell, where the density is under 0.001 electrons per bohr³."]}, "run_times": {"this_property": ["Our DFT code, r²SCAN single point with Bader charges (24 atoms, 72 k-points): 25 s on 16 vCPUs (AMD EPYC)."]}}